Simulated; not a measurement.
{"material": "I4/mmm TiAl₃(001) on P-42₁m AgYTe₂(100)", "family": "metals on semiconductors and insulators", "design": {"substrate": "AgYTe2", "film": "TiAl3", "fit": 1}, "method": "One abrupt interface between two stoichiometric slabs in vacuum, at 0 K, with the film strained to the substrate. Indices are on the axes of each space group's standard setting. Each crystal was relaxed beforehand in r²SCAN+rVV10 in VASP. The learned potential PET-MAD ranked its faces and endings, and with D3 chose the arrangement, and but for magnetic metals and some other magnets set the film's thinning and inner displacements and each slab's far face, which DFT holds as they are. r²SCAN+rVV10 in our DFT code (PAW, 480 eV, dipole correction) relaxed up to 6 Å on each side of the interface, and the same atoms of each slab alone, for up to three pairs of endings. The values are those of the pair with the highest work of separation less the cost of its two cuts, which is the potential's less what the bare slabs gain in DFT. Band edges are those of the unstrained bulk crystals in HSE06, plus any spin–orbit shift from r²SCAN in VASP, lined up by the atoms' potentials in each slab's middle, and followed to the interface along any field there.", "check_against_measurements": {"summary": "The barriers were compared with published measurements on 249 pairs, whatever face was measured and with a pair's two barriers related by its measured gap, and were 0.45 eV off for electrons and 0.53 for holes (root mean square), with the largest misses on wide gaps. Their differences between two substrates under one metal beat predicting none, though for electrons only narrowly without the gaps of over 5 eV, but those between two metals on one substrate didn't: they were 0.44 eV off against 0.38, though 70% of those measured at 0.2 eV or more had the right sign. The works were compared with those of 62 pairs, mostly from liquid drops on ceramics or glass and then raised by 28% (the median by which the solid metals' calculated surface energies exceed their liquids' measured surface tensions), and were 0.76 J/m² too high on average, most of all on nitrides, SiC and diamond, and their differences were worse than predicting none (1.04 against 0.54 J/m²). The dipole is unchecked. Where two metals' barriers were calculated to differ by 0.65 eV or more, the measured difference was typically a third of that, so a ranking of metals is the calculation's, and may not hold in real contacts. The 25 electron barriers that were calculated at 0.6 eV or less, with 1.5 eV or more for holes, were 0.5 eV too low on average. About a fifth of the library was added after this comparison: most of its magnets, ordered alloys and semimetals, every crystal of over 24 atoms, and those with Pr, Nd or a noble gas. Eleven electron barriers with those metals, seven of them Cr's, were then 0.77 eV off, or 0.43 without Cr on BN, which was 2.2 eV too low. Three more were stopped unfinished.", "properties": {"electron barrier": {"bar": "missed, with an error in a change of substrate of 0.63 eV, against a bar of 0.40 and 1.31 for predicting no change", "least_change_taken_as_resolved": "0.65 eV"}, "hole barrier": {"bar": "missed, with an error in a change of substrate of 0.80 eV, against a bar of 0.40 and 1.71 for predicting no change", "least_change_taken_as_resolved": "0.8 eV"}}, "failed": {"a barrier's change between two metals on one substrate": "an error of 0.44 eV, against a bar of 0.40 and 0.38 for predicting no change", "work of separation": "an error in a change of 1.04 J/m², against a bar of 0.45 and 0.54 for predicting no change"}}, "known_limit": "Against measurements of liquid metals on crystals with a gap, this method's works of separation did worse than predicting no change. They are those of ideal, clean faces, and can be many times the measured ones, above all on diamond, SiC and nitrides.", "warnings": ["Nothing tests how far the two crystals would react in time, or whether this interface could be grown. Other faces, endings or oxygen contents can give very different values."], "caution": "Some of these results are doubtful; see the notes after them.", "substrate": {"formula": "AgYTe2", "space_group": "P-42_1m", "lattice_lengths_A": [7.124, 7.124, 4.634], "face": "(100)", "cells_in_the_ending": 1, "outer_planes_before_relaxing": "Te, AgY at 1.4 Å, Te at 2.9 Å", "on_the_relaxed_bare_face": "each element's outermost atom lies at a depth of 0.0 Å for Te, 1.6 Å for Y and 2.1 Å for Ag", "hse06_gap_eV": 1.44, "r2scan_rvv10_gap_without_spin_orbit_coupling_eV": 1.08, "spin_orbit_coupling_included": true, "bare_ionisation_energy_eV": 5.84, "bare_electron_affinity_eV": 4.41}, "film": {"formula": "TiAl3", "space_group": "I4/mmm", "lattice_lengths_A": [3.816, 3.816, 8.548], "face": "(001)", "cells_in_the_ending": 1, "outer_planes_before_relaxing": "TiAl, Al₂ at 2.1 Å", "on_the_relaxed_bare_face": "each element's outermost atom lies at a depth of 0.0 Å for Al and 0.1 Å for Ti", "note": "The lattice lengths are the unstrained crystal's, and the bare levels the strained film's.", "bare_work_function_eV": 4.4}, "fit": "7 cells of TiAl₃(001) on 3 of AgYTe₂(100), with [120] along [01-1], in 99.0 Å² and 168 atoms; the film is strained by +2.1% and −4.8% in the plane and +1.0% along its normal", "values": {"electron_barrier_eV": 0.97, "hole_barrier_eV": 0.47, "work_of_separation_J_per_m2": 1.53, "shortest_distance_across_A": 2.54, "interface_dipole_eV": -0.97}, "standard_errors": {}, "definitions": {"electron_barrier_eV": "The substrate's conduction edge less the Fermi level.", "hole_barrier_eV": "The Fermi level less the substrate's valence edge.", "work_of_separation_J_per_m2": "The energy to part the interface into two relaxed slabs, with the film still strained.", "shortest_distance_across_A": "The shortest distance between an atom of the substrate and one of the film.", "interface_dipole_eV": "How far joining raises the film's levels against the substrate's, from where a common vacuum level puts them."}, "search": ["the learned potential PET-MAD, with D3's dispersion, relaxed 32 placings of 2 pairs of endings, and has a work of separation of 1.40 J/m² for this one", "AgYTe₂ ends, before relaxing and in one cell of its face, in Te, AgY at 1.4 Å, Te at 2.9 Å", "TiAl₃ ends, before relaxing and in one cell of its face, in TiAl, Al₂ at 2.1 Å"], "other_endings": ["in the same DFT with TiAl₃ ending in Al₂, TiAl at 2.1 Å, which ranks 0.45 J/m² behind: electron barrier 0.78 eV, hole barrier 0.66 eV, dipole −0.97 eV and work of separation 1.10 J/m², with a bare work function of 4.22 eV for TiAl₃ and Al–Ag nearest across (its joined cell's furthest atom, of Ag, moved 3.16 Å; less sure, for a rearranged joined cell)"], "bonding": "shortest distance across 2.54 Å (Al–Ag, the film's atom first); contacts within 1.17 times their covalent radii and 0.7 Å of both atoms' shortest: Al–Ag 3.0 per nm² at 2.54–2.79 Å, Ti–Te 6.1 per nm² at 2.75–2.87 Å, Al–Te 4.0 per nm² at 2.78–3.00 Å, Ti–Ag 6.1 per nm² at 2.79–3.07 Å, Al–Y 3.0 per nm² at 3.19–3.24 Å, Ti–Y 2.0 per nm² at 3.34–3.54 Å", "structure": {"cell_A": [[4.634, 7.124, 0.0], [-9.267, 7.124, 0.0], [0.0, 0.0, 50.4]], "symbols": "Te Ag Y Te Te Ag Y Te Te Ag Y Te Te Ag Y Te Te Ag Y Te Te Ag Y Te Te Ag Y Te Te Ag Y Te Te Ag Y Te Te Ag Y Te Te Ag Y Te Te Ag Y Te Te Ag Y Te Te Ag Y Te Te Ag Y Te Te Ag Y Te Te Ag Y Te Te Ag Y Te Te Ag Y Te Te Ag Y Te Te Ag Y Te Al Al Ti Al Al Al Ti Al Al Al Ti Al Al Al Ti Al Al Al Ti Al Al Al Ti Al Al Al Ti Al Al Al Ti Al Al Al Ti Al Al Al Ti Al Al Al Ti Al Al Al Ti Al Al Al Ti Al Al Al Ti Al Al Al Ti Al Al Al Ti Al Al Al Ti Al Al Al Ti Al Al Al Ti Al Al Al Ti Al Al Al Ti Al", "substrate_atoms": 84, "positions_from_the_learned_potential_A": [[-1.11, 9.46, 6.83], [-5.47, 7.78, 8.95], [-3.44, 10.5, 8.43], [-5.76, 5.1, 9.77], [-3.34, 8.65, 10.73], [-4.68, 10.79, 12.09], [-0.97, 7.07, 12.08], [-3.31, 12.81, 13.51], [-1.32, 9.24, 14.19], [-4.63, 7.12, 15.63], [-3.7, 10.69, 15.63], [-5.96, 5.0, 17.07], [-3.31, 8.57, 17.75], [-4.63, 10.69, 19.19], [-0.94, 7.12, 19.19], [-3.31, 12.81, 20.64], [-1.32, 9.24, 21.31], [-4.63, 7.12, 22.76], [-3.7, 10.69, 22.76], [-5.96, 5.0, 24.2], [-3.31, 8.57, 24.88], [-4.5, 10.75, 26.26], [-0.97, 7.17, 26.33], [-3.36, 12.81, 27.83], [-1.03, 9.34, 28.48], [-5.13, 7.72, 30.6], [-3.62, 10.6, 29.99], [-5.73, 4.95, 30.75], [-5.75, 9.46, 6.83], [-0.83, 0.66, 8.95], [1.19, 3.38, 8.43], [-5.76, 12.23, 9.77], [-7.97, 8.65, 10.73], [-0.04, 3.66, 12.09], [-5.61, 7.07, 12.08], [1.32, 5.68, 13.51], [-5.96, 9.24, 14.19], [0.0, 0.0, 15.63], [0.94, 3.56, 15.63], [-5.96, 12.13, 17.07], [-7.94, 8.57, 17.75], [-0.0, 3.56, 19.19], [-5.57, 7.12, 19.19], [1.32, 5.68, 20.64], [-5.96, 9.24, 21.31], [0.0, 0.0, 22.76], [0.94, 3.56, 22.76], [-5.96, 12.13, 24.2], [-7.94, 8.57, 24.88], [0.06, 3.58, 26.29], [-5.64, 7.08, 26.34], [1.25, 5.72, 27.72], [-5.89, 9.3, 28.43], [-8.09, 7.81, 30.67], [1.22, 3.76, 29.99], [3.27, 5.89, 30.72], [-1.11, 2.34, 6.83], [-0.83, 7.78, 8.95], [-3.44, 3.38, 8.43], [-1.12, 5.1, 9.77], [1.3, 8.65, 10.73], [-4.68, 3.66, 12.09], [3.66, 7.07, 12.08], [-3.31, 5.68, 13.51], [-1.32, 2.12, 14.19], [-0.0, 7.12, 15.63], [-3.7, 3.56, 15.63], [-1.32, 5.0, 17.07], [1.32, 8.57, 17.75], [-0.0, 10.69, 19.19], [3.7, 7.12, 19.19], [-3.31, 5.68, 20.64], [-1.32, 2.12, 21.31], [-0.0, 7.12, 22.76], [-3.7, 3.56, 22.76], [-1.32, 5.0, 24.2], [1.32, 8.57, 24.88], [-4.58, 3.55, 26.22], [3.67, 7.11, 26.35], [-3.31, 5.65, 27.55], [-0.93, 2.11, 28.61], [0.44, 8.3, 30.68], [-3.07, 3.82, 29.89], [-2.33, 6.8, 30.78], [-7.73, 7.87, 43.57], [-1.11, 1.25, 43.56], [0.54, 2.26, 41.49], [-4.75, 13.97, 41.44], [-1.11, 1.25, 39.31], [-7.73, 7.86, 39.34], [-4.76, 13.97, 37.19], [0.55, 2.27, 37.19], [-7.72, 7.89, 35.04], [-1.12, 1.25, 35.04], [-5.41, 11.45, 32.93], [-4.69, 14.0, 33.01], [-0.45, 3.8, 43.57], [-3.1, 4.3, 43.56], [-1.44, 5.32, 41.49], [-2.1, 2.77, 41.44], [-3.1, 4.3, 39.31], [-0.45, 3.79, 39.34], [-2.1, 2.77, 37.18], [-1.44, 5.31, 37.19], [-0.46, 3.78, 35.04], [-3.09, 4.27, 35.05], [1.91, 7.3, 32.86], [-2.14, 2.73, 32.81], [2.86, 5.83, 43.57], [0.21, 6.34, 43.56], [1.87, 7.35, 41.49], [1.21, 4.81, 41.44], [0.21, 6.34, 39.31], [2.86, 5.83, 39.34], [1.2, 4.81, 37.19], [1.87, 7.35, 37.18], [2.85, 5.82, 35.03], [0.21, 6.33, 35.06], [0.51, 2.29, 32.91], [1.17, 4.77, 33.03], [-2.44, 6.85, 43.57], [-5.08, 7.35, 43.56], [-3.43, 8.37, 41.49], [-4.09, 5.83, 41.44], [-5.08, 7.36, 39.31], [-2.43, 6.84, 39.34], [-4.09, 5.83, 37.18], [-3.43, 8.37, 37.18], [-2.44, 6.84, 35.03], [-5.11, 7.39, 35.04], [-0.14, 10.4, 32.87], [-4.09, 5.83, 33.06], [0.87, 8.88, 43.57], [-1.77, 9.39, 43.56], [-0.12, 10.41, 41.49], [-0.78, 7.86, 41.44], [-1.77, 9.39, 39.31], [0.88, 8.88, 39.34], [-0.78, 7.86, 37.18], [-0.11, 10.4, 37.18], [0.89, 8.87, 35.02], [-1.77, 9.38, 35.04], [-1.46, 5.25, 32.87], [-0.75, 7.83, 32.99], [-4.42, 9.9, 43.57], [-7.07, 10.41, 43.56], [-5.41, 11.42, 41.49], [-6.08, 8.88, 41.44], [-7.07, 10.41, 39.31], [-4.42, 9.9, 39.34], [-6.07, 8.89, 37.18], [-5.42, 11.43, 37.19], [-4.43, 9.9, 35.04], [-7.06, 10.39, 35.05], [-6.72, 6.36, 32.89], [-6.13, 8.96, 32.64], [-5.75, 4.81, 43.57], [-3.76, 12.44, 43.56], [-6.74, 6.33, 41.49], [-2.77, 10.92, 41.44], [-3.76, 12.44, 39.31], [-5.74, 4.81, 39.34], [-2.76, 10.92, 37.19], [-6.74, 6.34, 37.19], [-5.75, 4.81, 35.04], [-3.76, 12.46, 35.08], [-3.44, 8.39, 32.89], [-2.81, 10.91, 33.04]], "relaxed_positions_A": [[-1.11, 9.46, 6.83], [-5.47, 7.78, 8.95], [-3.44, 10.5, 8.43], [-5.76, 5.1, 9.77], [-3.34, 8.65, 10.73], [-4.68, 10.79, 12.09], [-0.97, 7.07, 12.08], [-3.31, 12.81, 13.51], [-1.32, 9.24, 14.19], [-4.63, 7.12, 15.63], [-3.7, 10.69, 15.63], [-5.96, 5.0, 17.07], [-3.31, 8.57, 17.75], [-4.63, 10.69, 19.19], [-0.94, 7.12, 19.19], [-3.31, 12.81, 20.64], [-1.32, 9.24, 21.31], [-4.63, 7.12, 22.76], [-3.7, 10.69, 22.76], [-5.96, 5.0, 24.2], [-3.31, 8.57, 24.88], [-4.43, 10.82, 26.23], [-0.95, 7.15, 26.31], [-3.35, 12.85, 27.9], [-0.97, 9.31, 28.48], [-5.33, 7.91, 30.73], [-3.47, 10.5, 29.92], [-5.72, 4.99, 30.8], [-5.75, 9.46, 6.83], [-0.83, 0.66, 8.95], [1.19, 3.38, 8.43], [-5.76, 12.23, 9.77], [-7.97, 8.65, 10.73], [-0.04, 3.66, 12.09], [-5.61, 7.07, 12.08], [1.32, 5.68, 13.51], [-5.96, 9.24, 14.19], [0.0, 0.0, 15.63], [0.94, 3.56, 15.63], [-5.96, 12.13, 17.07], [-7.94, 8.57, 17.75], [0.0, 3.56, 19.19], [-5.57, 7.12, 19.19], [1.32, 5.68, 20.64], [-5.96, 9.24, 21.31], [0.0, 0.0, 22.76], [0.94, 3.56, 22.76], [-5.96, 12.13, 24.2], [-7.94, 8.57, 24.88], [0.05, 3.55, 26.3], [-5.62, 7.09, 26.32], [1.24, 5.67, 27.75], [-5.83, 9.33, 28.4], [-8.23, 7.7, 30.63], [1.27, 3.66, 30.01], [3.15, 5.93, 30.81], [-1.11, 2.34, 6.83], [-0.83, 7.78, 8.95], [-3.44, 3.38, 8.43], [-1.12, 5.1, 9.77], [1.3, 8.65, 10.73], [-4.68, 3.66, 12.09], [3.66, 7.07, 12.08], [-3.31, 5.68, 13.51], [-1.32, 2.12, 14.19], [0.0, 7.12, 15.63], [-3.7, 3.56, 15.63], [-1.32, 5.0, 17.07], [1.32, 8.57, 17.75], [0.0, 10.69, 19.19], [3.7, 7.12, 19.19], [-3.31, 5.68, 20.64], [-1.32, 2.12, 21.31], [0.0, 7.12, 22.76], [-3.7, 3.56, 22.76], [-1.32, 5.0, 24.2], [1.32, 8.57, 24.88], [-4.59, 3.55, 26.21], [3.66, 7.11, 26.36], [-3.3, 5.67, 27.53], [-0.95, 2.09, 28.67], [0.51, 8.35, 30.72], [-3.05, 3.91, 29.89], [-2.38, 6.85, 30.84], [-7.74, 7.87, 43.63], [-1.13, 1.25, 43.63], [0.53, 2.27, 41.55], [-4.77, 13.97, 41.5], [-1.13, 1.25, 39.37], [-7.74, 7.87, 39.4], [-4.76, 13.98, 37.25], [0.52, 2.27, 37.23], [-7.74, 7.89, 35.09], [-1.13, 1.27, 35.08], [-5.42, 11.43, 32.96], [-4.73, 13.99, 33.03], [-0.46, 3.8, 43.63], [-3.11, 4.31, 43.63], [-1.45, 5.32, 41.55], [-2.12, 2.78, 41.5], [-3.11, 4.31, 39.37], [-0.46, 3.8, 39.4], [-2.12, 2.78, 37.23], [-1.46, 5.32, 37.23], [-0.47, 3.79, 35.08], [-3.1, 4.27, 35.09], [1.87, 7.31, 32.93], [-2.15, 2.76, 32.78], [2.85, 5.84, 43.63], [0.2, 6.34, 43.63], [1.86, 7.36, 41.55], [1.19, 4.81, 41.5], [0.2, 6.34, 39.37], [2.85, 5.83, 39.4], [1.19, 4.82, 37.25], [1.86, 7.36, 37.23], [2.85, 5.84, 35.09], [0.2, 6.33, 35.11], [0.49, 2.28, 32.95], [1.19, 4.76, 33.0], [-2.45, 6.85, 43.63], [-5.1, 7.36, 43.63], [-3.44, 8.38, 41.55], [-4.1, 5.83, 41.5], [-5.1, 7.36, 39.37], [-2.45, 6.85, 39.4], [-4.1, 5.83, 37.24], [-3.44, 8.38, 37.22], [-2.44, 6.84, 35.08], [-5.11, 7.39, 35.1], [-0.15, 10.41, 32.91], [-4.09, 5.83, 33.08], [0.86, 8.89, 43.63], [-1.79, 9.4, 43.63], [-0.13, 10.41, 41.55], [-0.79, 7.87, 41.5], [-1.79, 9.4, 39.37], [0.86, 8.89, 39.4], [-0.79, 7.86, 37.24], [-0.13, 10.41, 37.22], [0.87, 8.88, 35.07], [-1.79, 9.4, 35.1], [-1.44, 5.28, 32.91], [-0.78, 7.86, 33.02], [-4.44, 9.91, 43.63], [-7.08, 10.41, 43.63], [-5.43, 11.43, 41.55], [-6.09, 8.89, 41.5], [-7.08, 10.41, 39.37], [-4.43, 9.9, 39.4], [-6.09, 8.89, 37.24], [-5.43, 11.43, 37.23], [-4.44, 9.91, 35.08], [-7.08, 10.42, 35.12], [-6.74, 6.38, 32.93], [-6.14, 8.95, 32.9], [-5.76, 4.82, 43.63], [-3.77, 12.45, 43.63], [-6.75, 6.34, 41.55], [-2.78, 10.92, 41.5], [-3.77, 12.45, 39.37], [-5.76, 4.81, 39.4], [-2.77, 10.93, 37.25], [-6.75, 6.35, 37.23], [-5.76, 4.82, 35.09], [-3.77, 12.46, 35.12], [-3.46, 8.41, 32.95], [-2.81, 10.93, 33.01]], "largest_force_eV_per_A": 0.02}, "notes_on_the_results": {"warnings": ["The joined cell has rearranged, moving an atom of Te in AgYTe₂ by 2.2 Å, and another search could end elsewhere."]}, "run_times": ["structure search with the learned potential PET-MAD and D3 (168 atoms): 446 s on 16 vCPUs (AMD EPYC).", "r²SCAN+rVV10 potentials and edges of a bulk crystal in our DFT code (8 atoms): 6 s on 16 vCPUs (AMD EPYC).", "HSE06 band edges of a bulk crystal in our DFT code (8 atoms): 19 s on 16 vCPUs (AMD EPYC).", "r²SCAN+rVV10 relaxation of a slab in our DFT code, 5 runs (84 to 168 atoms): 44 to 652 s each on 16 vCPUs (AMD EPYC, Intel Xeon).", "r²SCAN+rVV10 single point of a slab in our DFT code, 2 runs (168 atoms): 320 to 334 s each on 60 vCPUs (Intel Xeon).", "r²SCAN+rVV10 single point of a slab in our DFT code, 3 runs (84 atoms): 33 to 109 s each on 16 vCPUs (AMD EPYC)."]}